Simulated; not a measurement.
{"material": "I4/mmm Ba₂ZrO₄(001) on I-4 ZnIn₂Te₄(100)", "family": "junctions of semiconductors and insulators", "design": {"substrate": "ZnIn2Te4", "film": "Ba2ZrO4", "fit": 1}, "method": "One abrupt interface between two stoichiometric slabs in vacuum, at 0 K, with the film strained to the substrate. Indices are on the axes of each space group's standard setting. Each crystal was relaxed beforehand in r²SCAN+rVV10 in VASP. The learned potential PET-MAD ranked its faces and endings, and with D3 chose the arrangement, and but for magnetic metals and some other magnets set the film's thinning and inner displacements and each slab's far face, which DFT holds as they are. r²SCAN+rVV10 in our DFT code (PAW, 480 eV, dipole correction) relaxed up to 6 Å on each side of the interface, and the same atoms of each slab alone, for up to three pairs of endings. The values are those of the pair with the highest work of separation less the cost of its two cuts, which is the potential's less what the bare slabs gain in DFT. Band edges are those of the unstrained bulk crystals in HSE06, plus any spin–orbit shift from r²SCAN in VASP, lined up by the atoms' potentials in each slab's middle, and followed to the interface along any field there.", "check_against_measurements": {"summary": "The valence offsets were compared with published measurements on 103 pairs, whatever face was measured, and the conduction offsets on 40, many of them derived from measured gaps. They were 0.91 and 0.93 eV off (root mean square). Half of the valence offsets were within 0.38 eV, but 19 missed by over 1 eV, and the worst by 3.9 eV. Sorted afterwards, those with a face that is said to be made neutral by a partly filled plane, or with a warning of a field, did no better than predicting no change, and those with a gap of over 6 eV were about 1.2 eV off. The work and the dipole are unchecked. About a fifth of the library was added after this comparison: most of its magnets, ordered alloys and semimetals, every crystal of over 24 atoms, and those with Pr, Nd or a noble gas.", "properties": {"valence offset": {"bar": "missed, with a mean error in a change of 0.92 eV, against a bar of 0.35 and 1.76 for predicting no change", "least_change_taken_as_resolved": "0.95 eV"}, "conduction offset": {"bar": "missed, with a mean error in a change of 0.70 eV, against a bar of 0.35 and 1.42 for predicting no change", "least_change_taken_as_resolved": "0.95 eV"}}}, "known_limit": "Our DFT code often warns that a k-mesh, which is shifted off Γ, lacks the crystal's symmetry. For 107 bulk crystals with that warning, the HSE06 gaps were within 0.1 eV of VASP's. Its effect on the slabs is untested.", "warnings": ["Nothing tests how far the two crystals would react in time, or whether this interface could be grown. Other faces, endings or oxygen contents can give very different values."], "caution": "Some of these results are doubtful; see the notes after them.", "substrate": {"formula": "ZnIn2Te4", "space_group": "I-4", "lattice_lengths_A": [6.153, 6.153, 12.383], "face": "(100)", "cells_in_the_ending": 1, "outer_planes_before_relaxing": "Te₂, ZnIn₂ at 1.8 Å (the cut goes through a plane of Te₃, and leaves it partly filled, with Te₂)", "on_the_relaxed_bare_face": "each element's outermost atom lies at a depth of 0.0 Å for Te, 1.5 Å for In and 2.2 Å for Zn", "hse06_gap_eV": 1.45, "r2scan_rvv10_gap_without_spin_orbit_coupling_eV": 1.36, "spin_orbit_coupling_included": true, "bare_ionisation_energy_eV": 5.77, "bare_electron_affinity_eV": 4.32}, "film": {"formula": "Ba2ZrO4", "space_group": "I4/mmm", "lattice_lengths_A": [4.182, 4.182, 13.431], "face": "(001)", "cells_in_the_ending": 1, "outer_planes_before_relaxing": "BaO, ZrO₂ at 2.1 Å", "on_the_relaxed_bare_face": "each element's outermost atom lies at a depth of 0.0 Å for O, 0.1 Å for Ba and 2.0 Å for Zr", "note": "The lattice lengths are the unstrained crystal's, and the bare levels the strained film's.", "hse06_gap_eV": 4.61, "r2scan_rvv10_gap_without_spin_orbit_coupling_eV": 3.61, "spin_orbit_coupling_included": true, "bare_ionisation_energy_eV": 4.87, "bare_electron_affinity_eV": 0.26}, "fit": "4 cells of Ba₂ZrO₄(001) on 1 of ZnIn₂Te₄(100), with [1-10] along [010], in 76.2 Å² and 140 atoms; the film is strained by +4.7% and +4.0% in the plane and −2.5% along its normal", "values": {"valence_offset_eV": -1.37, "conduction_offset_eV": 1.79, "work_of_separation_J_per_m2": 0.35, "shortest_distance_across_A": 2.15, "interface_dipole_eV": -2.28, "alignment": "straddling (type I), with the lower conduction edge in ZnIn₂Te₄ and the higher valence edge in ZnIn₂Te₄"}, "standard_errors": {}, "definitions": {"valence_offset_eV": "The film's valence edge less the substrate's.", "conduction_offset_eV": "The film's conduction edge less the substrate's.", "work_of_separation_J_per_m2": "The energy to part the interface into two relaxed slabs, with the film still strained.", "shortest_distance_across_A": "The shortest distance between an atom of the substrate and one of the film.", "interface_dipole_eV": "How far joining raises the film's levels against the substrate's, from where a common vacuum level puts them."}, "search": ["the learned potential PET-MAD, with D3's dispersion, relaxed 32 placings, and has a work of separation of 0.41 J/m² for this one", "ZnIn₂Te₄ ends, before relaxing and in one cell of its face, in Te₂, ZnIn₂ at 1.8 Å (the cut goes through a plane of Te₃, and leaves it partly filled, with Te₂)", "Ba₂ZrO₄ ends, before relaxing and in one cell of its face, in BaO, ZrO₂ at 2.1 Å"], "other_endings": [], "bonding": "shortest distance across 2.15 Å (O–Te, the film's atom first); contacts within 1.17 times their covalent radii and 0.7 Å of both atoms' shortest: O–Te 1.3 per nm² at 2.15 Å", "structure": {"cell_A": [[6.153, 0.0, 0.0], [0.0, 12.383, 0.0], [0.0, 0.0, 60.48]], "symbols": "Te Te Zn In In Te Te Te Te Zn In In Te Te Te Te Zn In In Te Te Te Te Zn In In Te Te Te Te Zn In In Te Te Te Te Zn In In Te Te Te Te Zn In In Te Te Te Te Zn In In Te Te O Ba Zr O O Ba O O Ba Zr O O Ba O O Ba Zr O O Ba O O Ba Zr O O Ba O O Ba Zr O O Ba O O Ba Zr O O Ba O O Ba Zr O O Ba O O Ba Zr O O Ba O O Ba Zr O O Ba O O Ba Zr O O Ba O O Ba Zr O O Ba O O Ba Zr O O Ba O", "substrate_atoms": 56, "positions_from_the_learned_potential_A": [[4.68, 10.9, 7.77], [1.63, 7.57, 7.84], [2.68, 6.66, 9.93], [3.5, 11.87, 9.98], [0.04, 9.18, 9.34], [1.45, 4.57, 10.92], [4.84, 1.67, 11.05], [4.49, 7.92, 11.28], [1.48, 10.67, 11.38], [0.0, 0.03, 12.71], [6.14, 6.19, 12.71], [3.06, 3.11, 12.71], [4.52, 10.75, 14.01], [1.77, 7.83, 14.15], [1.31, 1.64, 14.33], [4.71, 4.55, 14.47], [3.08, 6.19, 15.78], [3.08, 12.38, 15.78], [6.15, 9.29, 15.78], [1.45, 4.55, 17.09], [4.84, 1.64, 17.23], [4.39, 7.83, 17.41], [1.63, 10.75, 17.55], [6.15, 12.38, 18.86], [6.15, 6.19, 18.86], [3.08, 3.1, 18.86], [4.52, 10.75, 20.17], [1.77, 7.83, 20.3], [1.31, 1.64, 20.49], [4.71, 4.55, 20.62], [3.08, 6.19, 21.93], [3.08, 12.38, 21.93], [6.15, 9.29, 21.93], [1.45, 4.55, 23.24], [4.84, 1.64, 23.38], [4.39, 7.83, 23.56], [1.63, 10.75, 23.7], [6.15, 12.38, 25.01], [6.15, 6.19, 25.01], [3.08, 3.1, 25.01], [4.52, 10.75, 26.32], [1.77, 7.83, 26.46], [1.31, 1.64, 26.64], [4.71, 4.55, 26.78], [3.09, 6.23, 28.05], [3.07, 12.37, 28.05], [0.01, 9.3, 28.07], [1.58, 4.49, 29.4], [4.74, 1.69, 29.53], [4.36, 7.9, 29.75], [1.64, 10.74, 29.88], [0.34, 0.38, 30.88], [5.64, 5.67, 30.71], [2.92, 2.89, 31.37], [1.4, 1.27, 33.02], [4.54, 4.57, 32.94], [0.51, 0.32, 52.71], [4.01, 0.69, 52.59], [0.79, 0.55, 50.7], [2.22, 2.02, 50.68], [2.26, 11.35, 50.71], [3.86, 0.56, 48.78], [0.61, 0.42, 48.6], [3.81, 0.51, 46.23], [0.73, 0.51, 46.06], [3.81, 0.51, 44.15], [2.27, 11.34, 44.15], [2.27, 2.05, 44.15], [0.73, 0.51, 42.25], [3.81, 0.51, 42.07], [0.92, 0.4, 39.72], [3.74, 0.59, 39.5], [0.74, 0.59, 37.62], [2.24, 2.04, 37.47], [2.3, 11.34, 37.49], [3.95, 0.75, 35.63], [0.37, 0.25, 35.65], [0.51, 6.51, 52.71], [4.01, 6.88, 52.59], [0.79, 6.75, 50.7], [2.22, 8.21, 50.68], [2.26, 5.16, 50.71], [3.86, 6.75, 48.78], [0.61, 6.61, 48.6], [3.81, 6.7, 46.23], [0.73, 6.7, 46.06], [3.81, 6.7, 44.15], [2.27, 5.15, 44.15], [2.27, 8.25, 44.15], [0.73, 6.7, 42.25], [3.81, 6.7, 42.07], [0.93, 6.59, 39.73], [3.75, 6.78, 39.5], [0.74, 6.79, 37.61], [2.24, 8.25, 37.49], [2.3, 5.15, 37.51], [3.96, 6.95, 35.66], [0.42, 6.51, 35.64], [3.58, 3.42, 52.71], [0.93, 3.78, 52.59], [3.86, 3.65, 50.7], [5.3, 5.12, 50.68], [5.33, 2.06, 50.71], [0.79, 3.65, 48.78], [3.68, 3.51, 48.6], [0.73, 3.6, 46.23], [3.81, 3.61, 46.06], [0.73, 3.61, 44.15], [5.34, 2.06, 44.15], [5.34, 5.15, 44.15], [3.81, 3.61, 42.25], [0.73, 3.6, 42.07], [3.6, 3.45, 39.72], [0.8, 3.68, 39.5], [3.82, 3.69, 37.62], [5.33, 5.11, 37.79], [5.37, 2.02, 37.77], [0.64, 3.84, 35.64], [4.09, 3.4, 35.64], [3.58, 9.61, 52.71], [0.93, 9.97, 52.59], [3.86, 9.84, 50.7], [5.3, 11.31, 50.68], [5.33, 8.25, 50.71], [0.79, 9.84, 48.78], [3.68, 9.7, 48.6], [0.73, 9.8, 46.23], [3.81, 9.8, 46.06], [0.73, 9.8, 44.15], [5.34, 8.25, 44.15], [5.34, 11.34, 44.15], [3.81, 9.8, 42.25], [0.73, 9.79, 42.07], [3.6, 9.66, 39.72], [0.8, 9.85, 39.51], [3.81, 9.89, 37.62], [5.33, 11.29, 37.81], [5.36, 8.21, 37.78], [0.59, 10.03, 35.68], [4.14, 9.6, 35.63]], "relaxed_positions_A": [[4.68, 10.9, 7.77], [1.63, 7.57, 7.84], [2.68, 6.66, 9.93], [3.5, 11.87, 9.98], [0.04, 9.18, 9.34], [1.45, 4.57, 10.92], [4.84, 1.67, 11.05], [4.49, 7.92, 11.28], [1.48, 10.67, 11.38], [0.0, 0.03, 12.71], [6.14, 6.19, 12.71], [3.06, 3.11, 12.71], [4.52, 10.75, 14.01], [1.77, 7.83, 14.15], [1.31, 1.64, 14.33], [4.71, 4.55, 14.47], [3.08, 6.19, 15.78], [3.08, 12.38, 15.78], [6.15, 9.29, 15.78], [1.45, 4.55, 17.09], [4.84, 1.64, 17.23], [4.39, 7.83, 17.41], [1.63, 10.75, 17.55], [6.15, 12.38, 18.86], [6.15, 6.19, 18.86], [3.08, 3.1, 18.86], [4.52, 10.75, 20.17], [1.77, 7.83, 20.3], [1.31, 1.64, 20.49], [4.71, 4.55, 20.62], [3.08, 6.19, 21.93], [3.08, 12.38, 21.93], [6.15, 9.29, 21.93], [1.45, 4.55, 23.24], [4.84, 1.64, 23.38], [4.39, 7.83, 23.56], [1.63, 10.75, 23.7], [6.15, 12.38, 25.01], [6.15, 6.19, 25.01], [3.08, 3.1, 25.01], [4.52, 10.75, 26.32], [1.77, 7.83, 26.46], [1.31, 1.64, 26.64], [4.71, 4.55, 26.78], [3.09, 6.24, 28.11], [3.07, 12.36, 28.06], [-0.03, 9.24, 28.09], [1.54, 4.56, 29.48], [4.7, 1.74, 29.51], [4.4, 7.83, 29.78], [1.62, 10.72, 29.86], [0.31, 0.38, 30.78], [5.42, 5.39, 30.97], [2.84, 2.89, 31.36], [1.33, 1.21, 32.96], [4.27, 4.25, 33.42], [0.54, 0.4, 52.58], [4.04, 0.76, 52.47], [0.82, 0.63, 50.57], [2.25, 2.1, 50.55], [2.29, 11.43, 50.58], [3.9, 0.63, 48.66], [0.64, 0.49, 48.48], [3.84, 0.58, 46.11], [0.76, 0.59, 45.93], [3.84, 0.58, 44.03], [2.3, 11.42, 44.03], [2.3, 2.13, 44.03], [0.76, 0.59, 42.12], [3.84, 0.58, 41.95], [0.86, 0.54, 39.57], [3.79, 0.66, 39.38], [0.77, 0.65, 37.49], [2.27, 2.11, 37.36], [2.33, 11.43, 37.43], [3.98, 0.64, 35.52], [0.39, 0.19, 35.56], [0.54, 6.59, 52.58], [4.04, 6.95, 52.47], [0.82, 6.82, 50.57], [2.25, 8.29, 50.55], [2.29, 5.23, 50.58], [3.9, 6.82, 48.66], [0.64, 6.68, 48.48], [3.84, 6.78, 46.11], [0.76, 6.78, 45.93], [3.84, 6.78, 44.03], [2.3, 5.23, 44.03], [2.3, 8.32, 44.03], [0.76, 6.78, 42.12], [3.84, 6.77, 41.95], [0.87, 6.57, 39.57], [3.82, 6.84, 39.38], [0.81, 6.85, 37.49], [2.29, 8.32, 37.42], [2.37, 5.23, 37.4], [4.02, 7.08, 35.57], [0.55, 6.65, 35.5], [3.62, 3.49, 52.58], [0.96, 3.86, 52.47], [3.9, 3.73, 50.57], [5.33, 5.19, 50.55], [5.36, 2.14, 50.58], [0.82, 3.73, 48.66], [3.71, 3.59, 48.48], [0.77, 3.68, 46.11], [3.84, 3.68, 45.93], [0.76, 3.68, 44.03], [5.38, 2.13, 44.03], [5.38, 5.22, 44.03], [3.84, 3.68, 42.12], [0.77, 3.68, 41.95], [3.71, 3.57, 39.51], [0.84, 3.76, 39.36], [3.89, 3.73, 37.49], [5.37, 5.15, 37.5], [5.36, 2.13, 37.47], [0.97, 3.96, 35.49], [3.67, 3.48, 35.34], [3.62, 9.68, 52.58], [0.96, 10.05, 52.47], [3.9, 9.92, 50.57], [5.33, 11.39, 50.55], [5.36, 8.33, 50.58], [0.82, 9.92, 48.66], [3.71, 9.78, 48.48], [0.77, 9.87, 46.11], [3.84, 9.87, 45.93], [0.76, 9.87, 44.03], [5.38, 8.32, 44.03], [5.38, 11.42, 44.03], [3.84, 9.87, 42.12], [0.77, 9.87, 41.95], [3.65, 9.7, 39.61], [0.82, 9.94, 39.4], [3.85, 9.96, 37.54], [5.33, 11.39, 37.72], [5.42, 8.3, 37.64], [0.65, 10.01, 35.59], [4.14, 9.73, 35.54]], "largest_force_eV_per_A": 0.216}, "notes_on_the_results": {"warnings": ["ZnIn₂Te₄'s bare levels, and so the dipole, are those of its partly filled plane, and may be far from a real surface's. So may the line-up, where the crystals hardly bond.", "In the slab of Ba₂ZrO₄, the elements' potentials have shifted from the bulk's by amounts that differ by 0.43 eV, and their mean places its edges."]}, "run_times": ["structure search with the learned potential PET-MAD and D3 (140 atoms): 264 s on 16 vCPUs (AMD EPYC).", "r²SCAN+rVV10 potentials and edges of a bulk crystal in our DFT code, 2 runs (7 atoms): 8 to 10 s each on 16 vCPUs (AMD EPYC).", "HSE06 band edges of a bulk crystal in our DFT code, 2 runs (7 atoms): 9 to 14 s each on 16 vCPUs (AMD EPYC).", "r²SCAN+rVV10 relaxation of a slab in our DFT code, 3 runs (56 to 140 atoms): 75 to 2,754 s each on 16 vCPUs (AMD EPYC).", "r²SCAN+rVV10 single point of a slab in our DFT code, 3 runs (56 to 140 atoms): 40 to 340 s each on 16 vCPUs (AMD EPYC)."]}